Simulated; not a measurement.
{"subject": "Diffusion of O as an interstitial along the coincidence interface of Si-terminated CoSi2(111) with two sheets of graphene", "series": ["Interstitials diffusing along the coincidence interface of Si-terminated CoSi2(111) with two sheets of graphene, in which the moving element changes", "Diffusion of O as an interstitial along interfaces of CoSi2 (fluorite), in which the liner or cap changes"], "method": "Plane-wave PAW r²SCAN+rVV10, at a cutoff of 540 eV, with no spin–orbit coupling, zero-point energy, tunnelling or entropy. The periodic cell has 192 sites and one defect, 11.3 Å from its images. Its size is fixed, as are the atoms at its second interface, 13.9 Å away through the CoSi2 and 6.7 Å on the other side. The sheets were kept from sliding as a whole. The perfect crystal's cell has 96 sites, and meshes that are about as dense. A learned potential proposed the defect's forms and the hops between them, some of several atoms at once, from 4.5 Å into the CoSi2, where heights are negative, to 1.0 Å beyond the interface. The guest wasn't tried on the sites of the C or inside that, where it may lie lower. An optimiser of ours then relaxed on r²SCAN+rVV10's forces the forms that might be lowest, and the forms and saddles of the lowest routes, aiming at 0.03 eV/Å, on 4 k-points and with a Gaussian smearing of 0.25 eV. Those runs had no spin. Hops in which atoms pass from site to site in a ring round the cell, or that take an antisite about half its width from the rest of the defect, were left out. Each relaxed hop was traced from end to end, in steps that move no atom by more than about 1 Å, so a short one may have no points but its ends and its top. No frequencies were calculated. Each energy is a single point on 27 k-points, with a search for lower electronic states, extrapolated from a smearing of 0.15 eV. There the program solves a few k-points and interpolates to the rest, and the search's trials take a coarser mesh. The other methods are such single points on r²SCAN+rVV10's deciding structures, on 27 k-points, scaled to their own volume of CoSi2: rev-vdW-DF2 (510 eV, lengths × 1.0081) and RPBE+D4 (510 eV, lengths × 0.994). Lengths, charges and moments are r²SCAN+rVV10's. A route is a chain of hops that carries O on without end, at least partly along the named direction, and its migration barrier is its highest point over that defect's lowest form. Each migration barrier counts from the lowest state in its own cell, so where the interface binds the mover it can have a higher one than the crystal and still carry more.", "known_errors": "In random cases without a gap, a second search, twice as hard and on another potential, changed the easiest direction's value by 0.03 eV on average (2% of the mean value), and by over 0.1 eV in 4 of 32, and the other direction's by 0.02 eV on average (1% of the mean value), and by over 0.1 eV in 3 of 32. In tests, mostly of metals' grain boundaries, a new search in a cell of about twice the area changed the easiest direction's value by 0.15 eV on average (8% of the mean value), and by over 0.1 eV in 7 of 12, and the other direction's by 0.13 eV on average (6% of the mean value), and by over 0.1 eV in 3 of 11. One ordered boundary or interface at 0 K isn't a real one, which is more disordered and has many routes. ", "lab_check": "This sort missed its lab check, of activation energies along wires' interfaces. Differences between liners or caps were off by 0.39 eV, or 128% of their measured size. Real liners and caps are often amorphous, and ours are crystals.", "clean_interface": {"method": "r²SCAN+rVV10", "surface_cells_of_wire_and_partner": [3, 7], "angle_between_their_shortest_lattice_vectors_deg": 10.9, "wire_strain_percent": 0, "partner_principal_strains_percent": [0.1, 0.1], "wire_thickness_A": 13.9, "partner_thickness_A": 6.7, "wire_atoms_in_a_full_layer": 27, "wire_atoms_added_at_the_interface": 0, "wires_outer_layers": [{"atoms": 27, "spacing_from_the_partners_first_layer_A": 4.1}], "pairs_across_the_interface": {"Co-C": {"shortest_A": 4.15}, "Si-C": {"shortest_A": 3.4}}, "a_layer_of_the_wire": "It has 3 planes, over which its values are means. The outermost plane is 3.41 Å from the partner's first layer.", "work_of_separation_J_m2": 0.4, "work_of_parting_one_layer_within_the_wire_J_m2": 3.67, "found_by": "learned potentials' searches over translations and the number of the wire's formula units, with the lowest forms relaxed in r²SCAN+rVV10. The orientation and termination were chosen, and the interface was kept sharp."}, "in_the_perfect_crystal": [{"defect": "O as an interstitial", "searched": {"PET-MAD": {"starts": 23, "forms": 3, "paths": 73}, "r²SCAN+rVV10": {"forms": 1, "paths": 3, "further_tops_looked_at": 3}}, "forms": [{"form": "A", "O": {"neighbours_A": {"Si": [1.65, 1.65], "Co": [1.98, 1.98]}, "next_atom_beyond_those_A": 3.01, "Voronoi_volume_A3": 10.4, "Bader_charge_e": -1.7}, "over_the_lowest_form_eV": {"r²SCAN+rVV10": 0.0}}], "main_hops": [{"hop": 1, "between_forms": ["A", "A"], "atoms_that_move_A": [["O", 1.88]], "O_at_the_top": {"neighbours_A": {"Si": [1.68, 2.02, 2.02], "Co": [1.84]}, "next_atom_beyond_those_A": 2.66, "Voronoi_volume_A3": 10.1, "Bader_charge_e": -1.59}, "top_over_its_two_ends_eV": {"r²SCAN+rVV10": [1.14, 1.14]}, "top_over_the_lowest_form_eV": {"r²SCAN+rVV10": 1.14}}], "lowest_route_in_any_direction": {"hops_in_a_repeat": 2, "repeat_A": 3.75, "highest_hop": 1, "migration_barrier_eV": {"r²SCAN+rVV10": 1.14, "rev-vdW-DF2": 0.88, "RPBE+D4": 0.88}}}], "at_the_interface": [{"defect": "O as an interstitial", "searched": {"PET-MAD": {"starts": 68, "forms": 11, "paths": 28}, "r²SCAN+rVV10": {"forms": 3, "paths": 3}}, "forms": [{"form": "A", "O": {"height_A": -0.68, "neighbours_A": {"Si": [1.61], "Co": [1.91]}, "next_atom_beyond_those_A": 2.72, "Voronoi_volume_A3": 15.9, "Bader_charge_e": -1.4}, "over_the_lowest_form_eV": {"r²SCAN+rVV10": 0.0}}, {"form": "B", "O": {"height_A": -0.69, "neighbours_A": {"Si": [1.61], "Co": [1.91]}, "next_atom_beyond_those_A": 2.55, "Voronoi_volume_A3": 16.2, "Bader_charge_e": -1.41}, "over_the_lowest_form_eV": {"r²SCAN+rVV10": 0.02}}, {"form": "C", "O": {"height_A": -0.69, "neighbours_A": {"Si": [1.61], "Co": [1.91]}, "next_atom_beyond_those_A": 2.55, "Voronoi_volume_A3": 16.2, "Bader_charge_e": -1.41}, "over_the_lowest_form_eV": {"r²SCAN+rVV10": 0.02}}], "main_hops": [{"hop": 1, "between_forms": ["B", "B"], "atoms_that_move_A": [["O", 1.99]], "O_at_the_top": {"height_A": -0.85, "neighbours_A": {"Si": [1.6]}, "next_atom_beyond_those_A": 2.25, "Voronoi_volume_A3": 15.1, "Bader_charge_e": -1.39}, "top_over_its_two_ends_eV": {"r²SCAN+rVV10": [0.54, 0.54]}, "top_over_the_lowest_form_eV": {"r²SCAN+rVV10": 0.56}}, {"hop": 2, "between_forms": ["C", "C"], "atoms_that_move_A": [["O", 2.01]], "O_at_the_top": {"height_A": -0.85, "neighbours_A": {"Si": [1.6]}, "next_atom_beyond_those_A": 2.25, "Voronoi_volume_A3": 15.3, "Bader_charge_e": -1.39}, "top_over_its_two_ends_eV": {"r²SCAN+rVV10": [0.55, 0.55]}, "top_over_the_lowest_form_eV": {"r²SCAN+rVV10": 0.57}}, {"hop": 3, "between_forms": ["B", "C"], "atoms_that_move_A": [["O", 1.75]], "O_at_the_top": {"height_A": -0.8, "neighbours_A": {"Si": [1.73, 2.04], "Co": [1.94]}, "next_atom_beyond_those_A": 2.64, "Voronoi_volume_A3": 14.5, "Bader_charge_e": -1.45}, "top_over_its_two_ends_eV": {"r²SCAN+rVV10": [0.56, 0.56]}, "top_over_the_lowest_form_eV": {"r²SCAN+rVV10": 0.58}}], "lowest_route_along_[-101]": {"hops_in_a_repeat": 4, "repeat_A": {"[-101]": 5.63, "[1-21]": 3.25}, "highest_hop": 3, "migration_barrier_eV": {"r²SCAN+rVV10": 0.58, "rev-vdW-DF2": 0.58, "RPBE+D4": 0.48}}, "lowest_route_along_[1-21]": {"hops_in_a_repeat": 4, "repeat_A": {"[-101]": 5.63, "[1-21]": 3.25}, "highest_hop": 3, "migration_barrier_eV": {"r²SCAN+rVV10": 0.58, "rev-vdW-DF2": 0.58, "RPBE+D4": 0.48}}}], "result": {"in the perfect crystal": {"migration_barrier_eV": {"r²SCAN+rVV10": 1.14, "rev-vdW-DF2": 0.88, "RPBE+D4": 0.88}}, "along [-101]": {"migration_barrier_eV": {"r²SCAN+rVV10": 0.58, "rev-vdW-DF2": 0.58, "RPBE+D4": 0.48}}, "along [1-21]": {"migration_barrier_eV": {"r²SCAN+rVV10": 0.58, "rev-vdW-DF2": 0.58, "RPBE+D4": 0.48}}, "segregation_energy_eV_negative_if_bound": {"r²SCAN+rVV10": -1.48, "rev-vdW-DF2": -1.37, "RPBE+D4": -1.86}, "easiest_top_over_the_lowest_state_in_the_perfect_crystal_eV": {"r²SCAN+rVV10": -0.9, "rev-vdW-DF2": -0.79, "RPBE+D4": -1.38}, "easiest_direction_less_the_perfect_crystal_eV": {"r²SCAN+rVV10": -0.56, "rev-vdW-DF2": -0.3, "RPBE+D4": -0.4}, "agreement": "The methods agree on the sign. In r²SCAN+rVV10, rev-vdW-DF2 and RPBE+D4 the migration barrier is lower along the interface. They span 0.26 eV, or 46% of the largest.", "with_the_segregation_energy_counted": {"about": "That difference plus the segregation energy is the change in the activation energy of the flux that this defect carries, while it's dilute and in equilibrium with the perfect crystal. A strongly bound one soon fills its sites, and then gains less. Another defect may carry more.", "easiest_direction_less_the_perfect_crystal_eV": {"r²SCAN+rVV10": -2.04, "rev-vdW-DF2": -1.66, "RPBE+D4": -2.26}, "agreement": "The methods agree on the sign. In r²SCAN+rVV10, rev-vdW-DF2 and RPBE+D4 that flux has a lower activation energy along the interface. They span 0.60 eV, or 27% of the largest."}, "log10_rates": {"about": "The common logarithm of (kT/h) exp(−E/kT), per second, with that migration barrier as E. The prefactor is assumed, and entropies and correlation are left out, so it may be off by a few powers of ten. It's for a defect that is already there.", "at_100_C": {"easiest direction": {"r²SCAN+rVV10": 5.1, "rev-vdW-DF2": 5.1, "RPBE+D4": 6.4, "spread": 1.3}, "perfect crystal": {"r²SCAN+rVV10": -2.5, "rev-vdW-DF2": 1.0, "RPBE+D4": 1.0, "spread": 3.5}}, "at_400_C": {"easiest direction": {"r²SCAN+rVV10": 8.8, "rev-vdW-DF2": 8.8, "RPBE+D4": 9.6, "spread": 0.8}, "perfect crystal": {"r²SCAN+rVV10": 4.6, "rev-vdW-DF2": 6.6, "RPBE+D4": 6.6, "spread": 2.0}}}}, "structures": {"of": "O as an interstitial, at the interface, relaxed in r²SCAN+rVV10", "cell_A": [[5.6295, 9.7506, 0.0], [-11.259, 0.0, 0.0], [0.0, 0.0, 20.6422]], "interface_at_z_A": 10.32, "symbols": "Si Si Si Co Co Co Si Si Si C C C C C C C C C C C C C C Si Si Si Co Co Co Si Si Si C C C C C C C C C C C C C C Si Si Si Co Co Co Si Si Si C C C C C C C C C C C C C C Si Si Si Co Co Co Si Si Si Si Si Si Co Co Co Si Si Si Si Si Si Co Co Co Si Si Si C C C C C C C C C C C C C C Si Si Si Co Co Co Si Si Si Si Si Si Co Co Co Si Si Si Si Si Si Co Co Co Si Si Si C C C C C C C C C C C C C C Si Si Si Co Co Co Si Si Si Si Si Si Co Co Co Si Si Si Si Si Si Co Co Co Si Si Si C C C C C C C C C C C C C C O", "lowest_form_A": [[-3.5, 3.55, 18.77], [-5.38, 6.8, 18.77], [-1.63, 6.8, 18.77], [-5.38, 8.97, 19.42], [-1.63, 2.47, 19.42], [-3.5, 5.71, 19.42], [-5.38, 4.63, 20.19], [-1.63, 4.63, 20.19], [-3.5, 7.88, 20.19], [-1.63, 4.63, 15.36], [-1.89, 3.24, 15.36], [-4.04, 5.1, 15.36], [-4.31, 3.7, 15.36], [-3.24, 2.78, 15.37], [-3.5, 7.88, 15.37], [-0.82, 2.31, 15.36], [-1.09, 0.92, 15.36], [-0.02, 6.49, 15.36], [-0.29, 5.1, 15.36], [-4.84, 7.42, 15.37], [-5.11, 6.02, 15.36], [-2.43, 6.95, 15.37], [-2.7, 5.56, 15.36], [2.12, 0.3, 18.77], [0.25, 3.55, 18.77], [4.0, 3.55, 18.77], [0.25, 5.72, 19.42], [4.0, -0.78, 19.42], [2.13, 2.46, 19.42], [0.25, 1.38, 20.19], [4.0, 1.38, 20.19], [2.13, 4.63, 20.19], [4.0, 1.38, 15.36], [3.74, -0.01, 15.36], [1.59, 1.85, 15.36], [1.32, 0.45, 15.36], [2.39, -0.48, 15.37], [2.13, 4.63, 15.37], [4.81, -0.94, 15.36], [4.54, -2.33, 15.36], [5.61, 3.24, 15.36], [5.34, 1.85, 15.36], [0.79, 4.17, 15.37], [0.52, 2.78, 15.36], [3.2, 3.7, 15.37], [2.93, 2.31, 15.36], [2.12, 6.8, 18.77], [0.25, 10.05, 18.77], [4.0, 10.05, 18.77], [0.25, 12.22, 19.42], [4.0, 5.72, 19.42], [2.13, 8.96, 19.42], [0.25, 7.88, 20.19], [4.0, 7.88, 20.19], [2.13, 11.13, 20.19], [4.0, 7.88, 15.36], [3.74, 6.49, 15.36], [1.59, 8.35, 15.36], [1.32, 6.95, 15.36], [2.39, 6.02, 15.37], [2.13, 11.13, 15.37], [4.81, 5.56, 15.36], [4.54, 4.17, 15.36], [5.61, 9.74, 15.36], [5.34, 8.35, 15.36], [0.79, 10.67, 15.37], [0.52, 9.28, 15.36], [3.2, 10.2, 15.37], [2.93, 8.81, 15.36], [-1.63, 2.46, 1.07], [-3.5, 5.72, 1.06], [-5.38, 8.97, 1.06], [-3.5, 7.88, 1.84], [-5.38, 4.63, 1.84], [-1.63, 4.63, 1.84], [-3.5, 3.55, 2.57], [-5.38, 6.8, 2.57], [-1.63, 6.8, 2.57], [-5.39, 4.62, 4.14], [-1.63, 4.63, 4.14], [-3.51, 7.88, 4.14], [-1.63, 6.79, 4.87], [-3.51, 3.54, 4.87], [-5.39, 6.79, 4.86], [-1.64, 2.46, 5.65], [-3.51, 5.71, 5.63], [-5.39, 8.96, 5.62], [-3.51, 3.55, 7.16], [-5.34, 6.77, 7.14], [-1.64, 6.79, 7.16], [-5.39, 8.94, 7.9], [-1.63, 2.44, 7.94], [-3.49, 5.7, 7.92], [-5.38, 4.63, 8.57], [-1.62, 4.62, 8.6], [-3.51, 7.87, 8.57], [-1.62, 4.63, 12.01], [-2.97, 4.17, 12.01], [-4.04, 5.1, 12.02], [-5.38, 4.63, 12.03], [-3.23, 2.78, 12.03], [-4.58, 8.81, 12.05], [-0.82, 2.31, 12.04], [-2.16, 1.85, 12.05], [-0.02, 6.49, 12.04], [-1.36, 6.03, 12.02], [-4.84, 7.42, 12.05], [-0.55, 3.7, 12.02], [-2.43, 6.96, 12.02], [-3.77, 6.49, 12.02], [4.0, -0.78, 1.07], [2.12, 2.47, 1.07], [0.25, 5.72, 1.07], [2.12, 4.64, 1.84], [0.25, 1.38, 1.85], [4.0, 1.38, 1.84], [2.12, 0.3, 2.57], [0.25, 3.55, 2.58], [4.0, 3.55, 2.57], [0.23, 1.38, 4.14], [4.0, 1.38, 4.14], [2.11, 4.64, 4.14], [3.99, 3.54, 4.87], [2.12, 0.3, 4.87], [0.24, 3.55, 4.88], [4.0, -0.79, 5.64], [2.12, 2.46, 5.65], [0.24, 5.72, 5.65], [2.12, 0.3, 7.16], [0.24, 3.55, 7.19], [3.99, 3.54, 7.16], [0.26, 5.72, 7.93], [3.99, -0.78, 7.93], [2.12, 2.46, 7.93], [0.26, 1.36, 8.57], [3.98, 1.38, 8.59], [2.13, 4.62, 8.56], [4.0, 1.38, 12.01], [2.66, 0.92, 12.02], [1.59, 1.85, 12.02], [0.25, 1.38, 12.04], [2.4, -0.47, 12.02], [1.06, 5.56, 12.05], [4.81, -0.94, 12.03], [3.47, -1.4, 12.02], [5.61, 3.24, 12.02], [4.27, 2.78, 12.02], [0.79, 4.17, 12.02], [5.08, 0.45, 12.03], [3.2, 3.7, 12.03], [1.86, 3.24, 12.02], [4.0, 5.72, 1.06], [2.13, 8.96, 1.07], [0.25, 12.22, 1.07], [2.13, 11.13, 1.84], [0.25, 7.88, 1.84], [4.0, 7.88, 1.84], [2.13, 6.8, 2.58], [0.25, 10.05, 2.58], [4.0, 10.05, 2.58], [0.24, 7.88, 4.14], [3.99, 7.88, 4.13], [2.12, 11.12, 4.14], [3.98, 10.04, 4.89], [2.12, 6.81, 4.89], [0.24, 10.04, 4.88], [4.0, 5.71, 5.63], [2.11, 8.97, 5.7], [0.24, 12.21, 5.64], [2.13, 6.8, 7.17], [0.25, 10.04, 7.18], [4.0, 10.03, 7.16], [0.23, 12.21, 7.93], [4.01, 5.72, 7.9], [2.08, 8.98, 8.05], [0.16, 7.85, 8.57], [4.11, 7.81, 8.67], [2.1, 11.22, 8.57], [4.0, 7.88, 12.13], [2.66, 7.42, 12.13], [1.59, 8.35, 12.1], [0.25, 7.88, 12.06], [2.4, 6.03, 12.08], [1.06, 12.06, 12.03], [4.81, 5.56, 12.06], [3.47, 5.1, 12.06], [5.61, 9.74, 12.07], [4.27, 9.28, 12.11], [0.79, 10.67, 12.04], [5.08, 6.96, 12.08], [3.2, 10.2, 12.09], [1.86, 9.74, 12.08], [3.0, 8.47, 9.64]], "top_of_the_easiest_route_A": [[-3.5, 3.55, 18.77], [-5.38, 6.8, 18.77], [-1.63, 6.8, 18.77], [-5.38, 8.97, 19.42], [-1.63, 2.47, 19.42], [-3.5, 5.71, 19.42], [-5.38, 4.63, 20.19], [-1.63, 4.63, 20.19], [-3.5, 7.88, 20.19], [-1.63, 4.63, 15.36], [-1.89, 3.24, 15.36], [-4.04, 5.1, 15.36], [-4.31, 3.7, 15.36], [-3.24, 2.78, 15.37], [-3.5, 7.88, 15.37], [-0.82, 2.31, 15.36], [-1.09, 0.92, 15.36], [-0.02, 6.49, 15.36], [-0.29, 5.1, 15.36], [-4.84, 7.42, 15.37], [-5.11, 6.02, 15.36], [-2.43, 6.95, 15.37], [-2.7, 5.56, 15.36], [2.12, 0.3, 18.77], [0.25, 3.55, 18.77], [4.0, 3.55, 18.77], [0.25, 5.72, 19.42], [4.0, -0.78, 19.42], [2.13, 2.46, 19.42], [0.25, 1.38, 20.19], [4.0, 1.38, 20.19], [2.13, 4.63, 20.19], [4.0, 1.38, 15.36], [3.74, -0.01, 15.36], [1.59, 1.85, 15.36], [1.32, 0.45, 15.36], [2.39, -0.48, 15.37], [2.13, 4.63, 15.37], [4.81, -0.94, 15.36], [4.54, -2.33, 15.36], [5.61, 3.24, 15.36], [5.34, 1.85, 15.36], [0.79, 4.17, 15.37], [0.52, 2.78, 15.36], [3.2, 3.7, 15.37], [2.93, 2.31, 15.36], [2.12, 6.8, 18.77], [0.25, 10.05, 18.77], [4.0, 10.05, 18.77], [0.25, 12.22, 19.42], [4.0, 5.72, 19.42], [2.13, 8.96, 19.42], [0.25, 7.88, 20.19], [4.0, 7.88, 20.19], [2.13, 11.13, 20.19], [4.0, 7.88, 15.36], [3.74, 6.49, 15.36], [1.59, 8.35, 15.36], [1.32, 6.95, 15.36], [2.39, 6.02, 15.37], [2.13, 11.13, 15.37], [4.81, 5.56, 15.36], [4.54, 4.17, 15.36], [5.61, 9.74, 15.36], [5.34, 8.35, 15.36], [0.79, 10.67, 15.37], [0.52, 9.28, 15.36], [3.2, 10.2, 15.37], [2.93, 8.81, 15.36], [-1.63, 2.47, 1.06], [-3.51, 5.71, 1.07], [-5.38, 8.96, 1.06], [-3.5, 7.88, 1.84], [-5.38, 4.63, 1.85], [-1.63, 4.63, 1.84], [-3.5, 3.55, 2.57], [-5.38, 6.8, 2.58], [-1.63, 6.8, 2.57], [-5.41, 4.62, 4.16], [-1.64, 4.63, 4.14], [-3.52, 7.88, 4.14], [-1.64, 6.8, 4.87], [-3.54, 3.54, 4.86], [-5.4, 6.79, 4.88], [-1.63, 2.48, 5.57], [-3.52, 5.71, 5.64], [-5.39, 8.96, 5.64], [-3.53, 3.54, 7.16], [-5.41, 6.8, 7.18], [-1.64, 6.82, 7.16], [-5.42, 8.97, 7.94], [-1.6, 2.56, 7.8], [-3.53, 5.71, 7.92], [-5.39, 4.62, 8.6], [-1.63, 4.72, 8.5], [-3.54, 7.87, 8.58], [-1.62, 4.63, 12.04], [-2.96, 4.17, 12.06], [-4.04, 5.1, 12.03], [-5.38, 4.63, 12.03], [-3.23, 2.78, 12.1], [-4.57, 8.81, 12.03], [-0.82, 2.31, 12.11], [-2.16, 1.85, 12.14], [-0.02, 6.49, 12.02], [-1.36, 6.03, 12.02], [-4.84, 7.42, 12.02], [-0.55, 3.7, 12.06], [-2.43, 6.95, 12.01], [-3.77, 6.49, 12.02], [4.0, -0.78, 1.07], [2.13, 2.46, 1.07], [0.25, 5.71, 1.07], [2.13, 4.63, 1.84], [0.25, 1.38, 1.83], [4.0, 1.38, 1.85], [2.12, 0.3, 2.58], [0.25, 3.55, 2.55], [4.0, 3.54, 2.62], [0.25, 1.38, 4.13], [3.99, 1.38, 4.15], [2.15, 4.62, 4.15], [3.99, 3.52, 4.95], [2.11, 0.3, 4.88], [0.27, 3.55, 4.84], [3.99, -0.78, 5.65], [2.1, 2.45, 5.71], [0.25, 5.71, 5.63], [2.11, 0.28, 7.18], [0.26, 3.56, 7.13], [3.99, 3.48, 7.26], [0.26, 5.72, 7.91], [3.98, -0.79, 7.94], [2.03, 2.42, 8.04], [0.02, 1.29, 8.75], [3.99, 1.37, 8.64], [2.11, 4.63, 8.6], [4.01, 1.38, 12.02], [2.66, 0.92, 12.02], [1.59, 1.85, 12.05], [0.25, 1.38, 12.08], [2.4, -0.47, 12.02], [1.06, 5.56, 12.02], [4.81, -0.94, 12.02], [3.47, -1.4, 12.01], [5.62, 3.24, 12.04], [4.28, 2.78, 12.02], [0.79, 4.17, 12.04], [5.08, 0.45, 12.03], [3.2, 3.7, 12.02], [1.86, 3.24, 12.04], [4.0, 5.71, 1.07], [2.12, 8.96, 1.06], [0.24, 12.22, 1.07], [2.12, 11.14, 1.83], [0.25, 7.88, 1.84], [4.0, 7.88, 1.83], [2.13, 6.8, 2.57], [0.25, 10.05, 2.58], [4.0, 10.05, 2.54], [0.24, 7.88, 4.14], [4.0, 7.87, 4.13], [2.11, 11.13, 4.13], [4.0, 10.04, 4.82], [2.13, 6.79, 4.87], [0.24, 10.05, 4.88], [3.99, 5.7, 5.67], [2.12, 8.96, 5.62], [0.25, 12.2, 5.71], [2.13, 6.8, 7.17], [0.22, 10.02, 7.17], [3.99, 10.04, 7.07], [0.32, 12.15, 8.04], [3.99, 5.68, 7.95], [2.13, 8.98, 7.9], [0.25, 7.88, 8.57], [3.98, 7.86, 8.59], [2.3, 11.05, 8.75], [4.01, 7.88, 12.03], [2.66, 7.42, 12.03], [1.59, 8.35, 12.04], [0.25, 7.88, 12.02], [2.4, 6.03, 12.02], [1.06, 12.06, 12.07], [4.81, 5.56, 12.02], [3.47, 5.1, 12.02], [5.61, 9.74, 12.07], [4.27, 9.28, 12.07], [0.79, 10.67, 12.06], [5.08, 6.95, 12.02], [3.2, 10.2, 12.11], [1.86, 9.74, 12.07], [-1.83, 1.69, 9.52]]}, "run_times": ["r²SCAN+rVV10 stresses of the perfect crystal, for its lattice, in the DFT code (3 atoms): 8 s on 16 vCPUs (AMD EPYC).", "search for forms and paths on the learned potential PET-MAD, 2 runs (97 to 193 atoms): 4 to 1,386 s each on 16 vCPUs (AMD EPYC).", "r²SCAN+rVV10 relaxations of forms, paths and saddles in the DFT code, 13 runs (97 to 193 atoms): 120 to 1,733 s each on 8 vCPUs (AMD EPYC, AMD EPYC 9755, Intel Xeon, Intel Xeon 6975P-C, Intel Xeon Platinum 8488C).", "search for forms and paths on the learned potential PET-MAD, 11 runs (97 to 193 atoms): 3 to 1,782 s each on 8 vCPUs (AMD EPYC, Intel Xeon).", "r²SCAN+rVV10 single point, with a search for lower electronic states, in the DFT code, 7 runs (192 to 193 atoms): 39 to 43 s each on one H100.", "rev-vdW-DF2 stresses of the perfect crystal, for its lattice, in the DFT code (3 atoms): 11 s on 16 vCPUs (AMD EPYC).", "rev-vdW-DF2 single point, with a search for lower electronic states, in the DFT code, 4 runs (193 atoms): 29 to 36 s each on one H100.", "RPBE+D4 stresses of the perfect crystal, for its lattice, in the DFT code (3 atoms): 8 s on 16 vCPUs (AMD EPYC).", "RPBE+D4 single point, with a search for lower electronic states, in the DFT code, 4 runs (193 atoms): 24 to 26 s each on one H100.", "rev-vdW-DF2 single point, with a search for lower electronic states, in the DFT code (192 atoms): 624 s on 16 vCPUs (Intel Xeon Platinum 8488C).", "RPBE+D4 single point, with a search for lower electronic states, in the DFT code (192 atoms): 1,034 s on 16 vCPUs (Intel Xeon).", "r²SCAN+rVV10 single point, with a search for lower electronic states, in the DFT code, 3 runs (96 to 97 atoms): 618 to 1,017 s each on 8 vCPUs (AMD EPYC 9755, Intel Xeon, Intel Xeon 6975P-C).", "rev-vdW-DF2 single point, with a search for lower electronic states, in the DFT code, 3 runs (96 to 97 atoms): 291 to 347 s each on 8 vCPUs (AMD EPYC 9755, Intel Xeon).", "RPBE+D4 single point, with a search for lower electronic states, in the DFT code, 3 runs (96 to 97 atoms): 260 to 646 s each on 8 vCPUs (AMD EPYC 9755, Intel Xeon)."]}